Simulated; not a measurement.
{"film": "NiSi", "about": "The clean faces of a conductor for atomic layer deposition.", "method": "Plane-wave PAW DFT, with no Hubbard U or spin–orbit coupling. rev-vdW-DF2 made the structures, and the other functionals are single points on those. Each energy had a search for lower electronic states, and is extrapolated to no smearing. optB88-vdW is close kin to rev-vdW-DF2, so their agreement shows little, and RPBE has no dispersion, which leaves layered and molecular crystals strained or unbound. Each slab is at least 12 Å thick, with the same ending on both sides and its middle held, and was shaken and relaxed in the face's smallest cell, so no larger reconstruction was searched. optB88-vdW and RPBE have spin on a slab only where rev-vdW-DF2 found a moment. Only up to nine faces with the smallest cells were tried, and none whose two sides can't be alike. Surface energies are at the middle of the range of chemical potentials, whose limits are where the film lies beside its neighbours among the solids that were calculated, by each functional's static energies. The indices are those of a cell with sides of 5.156, 3.364 and 5.600 Å.", "lab_check": "These surface energies and work functions haven't been checked against measurements.", "crystal_in_rev-vdW-DF2": {"space_group": "Pnma (62)", "cell_of_the_indices": {"a_Å": 5.156, "b_Å": 3.364, "c_Å": 5.6, "alpha": 90.0, "beta": 90.0, "gamma": 90.0}}, "Si-poor_and_rich_neighbours": {"rev-vdW-DF2": ["Ni2Si", "Si"], "r²SCAN+rVV10": ["Ni2Si", "NiSi2"], "optB88-vdW": ["Ni2Si", "Si"], "RPBE": ["Ni2Si", "NiSi2"]}, "faces": [{"face": "(111), ending 1", "outer_planes_as_cut_with_their_depths_in_Å": "Si 0.0; Ni 0.2; Si2 0.4; Ni 0.6", "cell_in_Å²": 38.6, "surface_energy_in_J/m²": {"rev-vdW-DF2": 1.77, "r²SCAN+rVV10": 2.0, "optB88-vdW": 1.66, "RPBE": 1.4}, "rev-vdW-DF2_at_the_Si-poor_and_rich_limits": [1.85, 1.7], "work_function_in_eV": {"rev-vdW-DF2": 4.91, "r²SCAN+rVV10": 4.86, "optB88-vdW": 4.92, "RPBE": 4.63}, "largest_move_in_rev-vdW-DF2_in_Å": 0.3}, {"face": "(011), ending 4", "outer_planes_as_cut_with_their_depths_in_Å": "Si2 0.0; Ni2 0.8; Ni2 1.1; Si2 1.9", "cell_in_Å²": 33.7, "surface_energy_in_J/m²": {"rev-vdW-DF2": 1.8, "r²SCAN+rVV10": 1.96, "optB88-vdW": 1.66, "RPBE": 1.41}, "work_function_in_eV": {"rev-vdW-DF2": 4.86, "r²SCAN+rVV10": 4.82, "optB88-vdW": 4.88, "RPBE": 4.59}, "largest_move_in_rev-vdW-DF2_in_Å": 0.34}, {"face": "(110), ending 2", "outer_planes_as_cut_with_their_depths_in_Å": "Si 0.0; Si 0.4; Ni2 0.9; Si 1.4", "cell_in_Å²": 34.5, "surface_energy_in_J/m²": {"rev-vdW-DF2": 1.84, "r²SCAN+rVV10": 2.01, "optB88-vdW": 1.76, "RPBE": 1.46}, "rev-vdW-DF2_at_the_Si-poor_and_rich_limits": [1.93, 1.76], "work_function_in_eV": {"rev-vdW-DF2": 4.75, "r²SCAN+rVV10": 4.7, "optB88-vdW": 4.76, "RPBE": 4.48}, "largest_move_in_rev-vdW-DF2_in_Å": 1.12}, {"face": "(111), ending 7", "outer_planes_as_cut_with_their_depths_in_Å": "Ni 0.0; Si 0.7; Ni 1.0; Si 1.1", "cell_in_Å²": 38.6, "surface_energy_in_J/m²": {"rev-vdW-DF2": 1.87, "r²SCAN+rVV10": 2.07, "optB88-vdW": 1.73, "RPBE": 1.45}, "work_function_in_eV": {"rev-vdW-DF2": 4.9, "r²SCAN+rVV10": 4.79, "optB88-vdW": 4.91, "RPBE": 4.57}, "largest_move_in_rev-vdW-DF2_in_Å": 0.63}, {"face": "(011), ending 3", "outer_planes_as_cut_with_their_depths_in_Å": "Si2 0.0; Si2 1.0; Ni2 1.7; Ni2 2.1", "cell_in_Å²": 33.7, "surface_energy_in_J/m²": {"rev-vdW-DF2": 1.88, "r²SCAN+rVV10": 2.1, "optB88-vdW": 1.81, "RPBE": 1.5}, "rev-vdW-DF2_at_the_Si-poor_and_rich_limits": [2.05, 1.71], "work_function_in_eV": {"rev-vdW-DF2": 4.61, "r²SCAN+rVV10": 4.58, "optB88-vdW": 4.63, "RPBE": 4.38}, "largest_move_in_rev-vdW-DF2_in_Å": 1.89, "doubt": "Its atoms moved far, so it's no longer the ending that was cut."}, {"face": "(111), ending 5", "outer_planes_as_cut_with_their_depths_in_Å": "Si 0.0; Ni 0.7; Ni 1.0; Si 1.7", "cell_in_Å²": 38.6, "surface_energy_in_J/m²": {"rev-vdW-DF2": 1.99, "r²SCAN+rVV10": 2.17, "optB88-vdW": 1.85, "RPBE": 1.56}, "work_function_in_eV": {"rev-vdW-DF2": 4.93, "r²SCAN+rVV10": 4.89, "optB88-vdW": 4.95, "RPBE": 4.66}, "largest_move_in_rev-vdW-DF2_in_Å": 2.45, "doubt": "Its atoms moved far, so it's no longer the ending that was cut."}, {"face": "(102), ending 4", "outer_planes_as_cut_with_their_depths_in_Å": "Si 0.0; Ni 0.1; Si 0.3; Si 0.4", "cell_in_Å²": 39.5, "surface_energy_in_J/m²": {"rev-vdW-DF2": 1.99, "r²SCAN+rVV10": 2.25, "optB88-vdW": 1.88, "RPBE": 1.62}, "rev-vdW-DF2_at_the_Si-poor_and_rich_limits": [2.06, 1.92], "work_function_in_eV": {"rev-vdW-DF2": 4.86, "r²SCAN+rVV10": 4.79, "optB88-vdW": 4.87, "RPBE": 4.57}, "largest_move_in_rev-vdW-DF2_in_Å": 0.2}, {"face": "(101), ending 6", "outer_planes_as_cut_with_their_depths_in_Å": "Si 0.0; Si 0.6; Ni2 0.8; Ni 2.2", "cell_in_Å²": 25.6, "surface_energy_in_J/m²": {"rev-vdW-DF2": 2.0, "r²SCAN+rVV10": 2.27, "optB88-vdW": 1.84, "RPBE": 1.62}, "work_function_in_eV": {"rev-vdW-DF2": 5.12, "r²SCAN+rVV10": 5.11, "optB88-vdW": 5.14, "RPBE": 4.86}, "largest_move_in_rev-vdW-DF2_in_Å": 0.11}, {"face": "(001), ending 3", "outer_planes_as_cut_with_their_depths_in_Å": "Si 0.0; Si 0.9; Ni 1.5; Ni 2.2", "cell_in_Å²": 17.3, "surface_energy_in_J/m²": {"rev-vdW-DF2": 2.05, "r²SCAN+rVV10": 2.35, "optB88-vdW": 1.96, "RPBE": 1.7}, "rev-vdW-DF2_at_the_Si-poor_and_rich_limits": [2.22, 1.88], "work_function_in_eV": {"rev-vdW-DF2": 4.95, "r²SCAN+rVV10": 4.95, "optB88-vdW": 4.97, "RPBE": 4.74}, "largest_move_in_rev-vdW-DF2_in_Å": 0.18}, {"face": "(010)", "outer_planes_as_cut_with_their_depths_in_Å": "Ni2Si2 0.0; Ni2Si2 1.7; Ni2Si2 3.4; Ni2Si2 5.0", "cell_in_Å²": 28.9, "surface_energy_in_J/m²": {"rev-vdW-DF2": 2.05, "r²SCAN+rVV10": 2.26, "optB88-vdW": 1.92, "RPBE": 1.66}, "work_function_in_eV": {"rev-vdW-DF2": 4.99, "r²SCAN+rVV10": 4.93, "optB88-vdW": 5.01, "RPBE": 4.67}, "largest_move_in_rev-vdW-DF2_in_Å": 0.15}, {"face": "(101), ending 3", "outer_planes_as_cut_with_their_depths_in_Å": "Ni 0.0; Ni 0.1; Si 0.2; Si 0.8", "cell_in_Å²": 25.6, "surface_energy_in_J/m²": {"rev-vdW-DF2": 2.07, "r²SCAN+rVV10": 2.3, "optB88-vdW": 1.92, "RPBE": 1.63}, "work_function_in_eV": {"rev-vdW-DF2": 4.97, "r²SCAN+rVV10": 4.85, "optB88-vdW": 4.98, "RPBE": 4.59}, "largest_move_in_rev-vdW-DF2_in_Å": 0.12}, {"face": "(001), ending 4", "outer_planes_as_cut_with_their_depths_in_Å": "Si 0.0; Ni 0.6; Ni 1.3; Si 1.9", "cell_in_Å²": 17.3, "surface_energy_in_J/m²": {"rev-vdW-DF2": 2.08, "r²SCAN+rVV10": 2.31, "optB88-vdW": 1.95, "RPBE": 1.7}, "work_function_in_eV": {"rev-vdW-DF2": 4.72, "r²SCAN+rVV10": 4.64, "optB88-vdW": 4.74, "RPBE": 4.42}, "largest_move_in_rev-vdW-DF2_in_Å": 0.15}, {"face": "(111), ending 3", "outer_planes_as_cut_with_their_depths_in_Å": "Si 0.0; Si 0.1; Ni 0.2; Si 0.4", "cell_in_Å²": 38.6, "surface_energy_in_J/m²": {"rev-vdW-DF2": 2.08, "r²SCAN+rVV10": 2.33, "optB88-vdW": 1.96, "RPBE": 1.68}, "rev-vdW-DF2_at_the_Si-poor_and_rich_limits": [2.15, 2.0], "work_function_in_eV": {"rev-vdW-DF2": 4.97, "r²SCAN+rVV10": 4.95, "optB88-vdW": 4.98, "RPBE": 4.71}, "largest_move_in_rev-vdW-DF2_in_Å": 0.64}, {"face": "(110), ending 3", "outer_planes_as_cut_with_their_depths_in_Å": "Si 0.0; Ni2 0.5; Si 1.0; Si 1.4", "cell_in_Å²": 34.5, "surface_energy_in_J/m²": {"rev-vdW-DF2": 2.09, "r²SCAN+rVV10": 2.25, "optB88-vdW": 1.96, "RPBE": 1.71}, "work_function_in_eV": {"rev-vdW-DF2": 4.88, "r²SCAN+rVV10": 4.81, "optB88-vdW": 4.9, "RPBE": 4.58}, "largest_move_in_rev-vdW-DF2_in_Å": 0.97}, {"face": "(111), ending 2", "outer_planes_as_cut_with_their_depths_in_Å": "Ni 0.0; Si 0.1; Si 0.2; Ni 0.3", "cell_in_Å²": 38.6, "surface_energy_in_J/m²": {"rev-vdW-DF2": 2.09, "r²SCAN+rVV10": 2.34, "optB88-vdW": 1.93, "RPBE": 1.67}, "work_function_in_eV": {"rev-vdW-DF2": 4.9, "r²SCAN+rVV10": 4.83, "optB88-vdW": 4.91, "RPBE": 4.59}, "largest_move_in_rev-vdW-DF2_in_Å": 0.19}, {"face": "(102), ending 3", "outer_planes_as_cut_with_their_depths_in_Å": "Ni 0.0; Si 0.5; Ni 0.6; Si2 0.9", "cell_in_Å²": 39.5, "surface_energy_in_J/m²": {"rev-vdW-DF2": 2.1, "r²SCAN+rVV10": 2.34, "optB88-vdW": 1.96, "RPBE": 1.69}, "work_function_in_eV": {"rev-vdW-DF2": 4.81, "r²SCAN+rVV10": 4.69, "optB88-vdW": 4.83, "RPBE": 4.48}, "largest_move_in_rev-vdW-DF2_in_Å": 0.27}, {"face": "(201), ending 5", "outer_planes_as_cut_with_their_depths_in_Å": "Si 0.0; Si 0.3; Ni 0.6; Si 0.8", "cell_in_Å²": 41.5, "surface_energy_in_J/m²": {"rev-vdW-DF2": 2.15, "r²SCAN+rVV10": 2.43, "optB88-vdW": 2.05, "RPBE": 1.75}, "rev-vdW-DF2_at_the_Si-poor_and_rich_limits": [2.22, 2.08], "work_function_in_eV": {"rev-vdW-DF2": 4.94, "r²SCAN+rVV10": 4.9, "optB88-vdW": 4.96, "RPBE": 4.66}, "largest_move_in_rev-vdW-DF2_in_Å": 0.79}, {"face": "(111), ending 6", "outer_planes_as_cut_with_their_depths_in_Å": "Ni 0.0; Ni 0.3; Si 1.0; Ni 1.2", "cell_in_Å²": 38.6, "surface_energy_in_J/m²": {"rev-vdW-DF2": 2.16, "r²SCAN+rVV10": 2.37, "optB88-vdW": 1.98, "RPBE": 1.72}, "rev-vdW-DF2_at_the_Si-poor_and_rich_limits": [2.08, 2.23], "work_function_in_eV": {"rev-vdW-DF2": 4.7, "r²SCAN+rVV10": 4.53, "optB88-vdW": 4.72, "RPBE": 4.3}, "largest_move_in_rev-vdW-DF2_in_Å": 0.44}, {"face": "(101), ending 5", "outer_planes_as_cut_with_their_depths_in_Å": "Si 0.0; Si 0.7; Si 1.4; Ni 1.5", "cell_in_Å²": 25.6, "surface_energy_in_J/m²": {"rev-vdW-DF2": 2.19, "r²SCAN+rVV10": 2.52, "optB88-vdW": 2.08, "RPBE": 1.84}, "rev-vdW-DF2_at_the_Si-poor_and_rich_limits": [2.31, 2.08], "work_function_in_eV": {"rev-vdW-DF2": 5.07, "r²SCAN+rVV10": 5.07, "optB88-vdW": 5.09, "RPBE": 4.84}, "largest_move_in_rev-vdW-DF2_in_Å": 0.19}, {"face": "(201), ending 3", "outer_planes_as_cut_with_their_depths_in_Å": "Ni 0.0; Si 0.1; Ni 0.3; Si 0.6", "cell_in_Å²": 41.5, "surface_energy_in_J/m²": {"rev-vdW-DF2": 2.22, "r²SCAN+rVV10": 2.5, "optB88-vdW": 2.06, "RPBE": 1.79}, "work_function_in_eV": {"rev-vdW-DF2": 5.05, "r²SCAN+rVV10": 4.95, "optB88-vdW": 5.07, "RPBE": 4.71}, "largest_move_in_rev-vdW-DF2_in_Å": 0.16, "magnetic_in": ["r²SCAN+rVV10"]}, {"face": "(201), ending 4", "outer_planes_as_cut_with_their_depths_in_Å": "Ni 0.0; Si 0.4; Si 0.6; Ni 1.0", "cell_in_Å²": 41.5, "surface_energy_in_J/m²": {"rev-vdW-DF2": 2.23, "r²SCAN+rVV10": 2.52, "optB88-vdW": 2.08, "RPBE": 1.82}, "work_function_in_eV": {"rev-vdW-DF2": 4.94, "r²SCAN+rVV10": 4.87, "optB88-vdW": 4.96, "RPBE": 4.63}, "largest_move_in_rev-vdW-DF2_in_Å": 0.18}, {"face": "(102), ending 2", "outer_planes_as_cut_with_their_depths_in_Å": "Ni 0.0; Ni 0.6; Si 1.2; Ni 1.3", "cell_in_Å²": 39.5, "surface_energy_in_J/m²": {"rev-vdW-DF2": 2.28, "r²SCAN+rVV10": 2.51, "optB88-vdW": 2.11, "RPBE": 1.83}, "rev-vdW-DF2_at_the_Si-poor_and_rich_limits": [2.21, 2.36], "work_function_in_eV": {"rev-vdW-DF2": 4.39, "r²SCAN+rVV10": 4.17, "optB88-vdW": 4.41, "RPBE": 3.97}, "largest_move_in_rev-vdW-DF2_in_Å": 0.26}, {"face": "(201), ending 2", "outer_planes_as_cut_with_their_depths_in_Å": "Si 0.0; Ni 0.1; Ni 0.9; Si 1.0", "cell_in_Å²": 41.5, "surface_energy_in_J/m²": {"rev-vdW-DF2": 2.28, "r²SCAN+rVV10": 2.57, "optB88-vdW": 2.12, "RPBE": 1.87}, "work_function_in_eV": {"rev-vdW-DF2": 5.1, "r²SCAN+rVV10": 5.04, "optB88-vdW": 5.12, "RPBE": 4.8}, "largest_move_in_rev-vdW-DF2_in_Å": 0.18, "magnetic_in": ["r²SCAN+rVV10"]}, {"face": "(100), ending 1", "outer_planes_as_cut_with_their_depths_in_Å": "Si 0.0; Si 0.7; Ni 1.6; Ni 1.7", "cell_in_Å²": 18.8, "surface_energy_in_J/m²": {"rev-vdW-DF2": 2.29, "r²SCAN+rVV10": 2.66, "optB88-vdW": 2.19, "RPBE": 1.97}, "rev-vdW-DF2_at_the_Si-poor_and_rich_limits": [2.45, 2.14], "work_function_in_eV": {"rev-vdW-DF2": 5.15, "r²SCAN+rVV10": 5.17, "optB88-vdW": 5.17, "RPBE": 4.92}, "largest_move_in_rev-vdW-DF2_in_Å": 0.23, "magnetic_in": ["r²SCAN+rVV10"]}, {"face": "(100), ending 2", "outer_planes_as_cut_with_their_depths_in_Å": "Si 0.0; Ni 0.9; Ni 1.0; Si 1.9", "cell_in_Å²": 18.8, "surface_energy_in_J/m²": {"rev-vdW-DF2": 2.34, "r²SCAN+rVV10": 2.63, "optB88-vdW": 2.19, "RPBE": 1.89}, "work_function_in_eV": {"rev-vdW-DF2": 5.02, "r²SCAN+rVV10": 4.99, "optB88-vdW": 5.04, "RPBE": 4.74}, "largest_move_in_rev-vdW-DF2_in_Å": 0.08}, {"face": "(201), ending 6", "outer_planes_as_cut_with_their_depths_in_Å": "Si 0.0; Ni 0.4; Si 0.5; Ni 0.6", "cell_in_Å²": 41.5, "surface_energy_in_J/m²": {"rev-vdW-DF2": 2.34, "r²SCAN+rVV10": 2.63, "optB88-vdW": 2.19, "RPBE": 1.91}, "work_function_in_eV": {"rev-vdW-DF2": 4.94, "r²SCAN+rVV10": 4.85, "optB88-vdW": 4.96, "RPBE": 4.62}, "largest_move_in_rev-vdW-DF2_in_Å": 0.2}, {"face": "(110), ending 1", "outer_planes_as_cut_with_their_depths_in_Å": "Ni2 0.0; Si 0.5; Si 0.9; Ni 1.4", "cell_in_Å²": 34.5, "surface_energy_in_J/m²": {"rev-vdW-DF2": 2.36, "r²SCAN+rVV10": 2.57, "optB88-vdW": 2.17, "RPBE": 1.9}, "rev-vdW-DF2_at_the_Si-poor_and_rich_limits": [2.27, 2.44], "work_function_in_eV": {"rev-vdW-DF2": 4.73, "r²SCAN+rVV10": 4.57, "optB88-vdW": 4.75, "RPBE": 4.34}, "largest_move_in_rev-vdW-DF2_in_Å": 0.51}, {"face": "(101), ending 4", "outer_planes_as_cut_with_their_depths_in_Å": "Si 0.0; Si 0.6; Si 1.4; Si 2.0", "cell_in_Å²": 25.6, "surface_energy_in_J/m²": {"rev-vdW-DF2": 2.39, "r²SCAN+rVV10": 2.71, "optB88-vdW": 2.35, "RPBE": 2.06}, "rev-vdW-DF2_at_the_Si-poor_and_rich_limits": [2.61, 2.16], "work_function_in_eV": {"rev-vdW-DF2": 4.9, "r²SCAN+rVV10": 4.9, "optB88-vdW": 4.92, "RPBE": 4.69}, "largest_move_in_rev-vdW-DF2_in_Å": 1.05}, {"face": "(102), ending 5", "outer_planes_as_cut_with_their_depths_in_Å": "Si 0.0; Si 0.1; Ni 0.3; Si 0.4", "cell_in_Å²": 39.5, "surface_energy_in_J/m²": {"rev-vdW-DF2": 2.41, "r²SCAN+rVV10": 2.7, "optB88-vdW": 2.29, "RPBE": 2.0}, "rev-vdW-DF2_at_the_Si-poor_and_rich_limits": [2.48, 2.34], "work_function_in_eV": {"rev-vdW-DF2": 4.86, "r²SCAN+rVV10": 4.79, "optB88-vdW": 4.88, "RPBE": 4.56}, "largest_move_in_rev-vdW-DF2_in_Å": 0.64}, {"face": "(101), ending 1", "outer_planes_as_cut_with_their_depths_in_Å": "Si 0.0; Ni 0.1; Ni 0.2; Ni2 1.6", "cell_in_Å²": 25.6, "surface_energy_in_J/m²": {"rev-vdW-DF2": 2.43, "r²SCAN+rVV10": 2.67, "optB88-vdW": 2.23, "RPBE": 1.94}, "rev-vdW-DF2_at_the_Si-poor_and_rich_limits": [2.32, 2.54], "work_function_in_eV": {"rev-vdW-DF2": 4.77, "r²SCAN+rVV10": 4.65, "optB88-vdW": 4.79, "RPBE": 4.4}, "largest_move_in_rev-vdW-DF2_in_Å": 0.34}, {"face": "(111), ending 4", "outer_planes_as_cut_with_their_depths_in_Å": "Ni 0.0; Si 0.2; Ni 1.0; Ni 1.2", "cell_in_Å²": 38.6, "surface_energy_in_J/m²": {"rev-vdW-DF2": 2.54, "r²SCAN+rVV10": 2.79, "optB88-vdW": 2.36, "RPBE": 2.05}, "rev-vdW-DF2_at_the_Si-poor_and_rich_limits": [2.46, 2.61], "work_function_in_eV": {"rev-vdW-DF2": 4.93, "r²SCAN+rVV10": 4.81, "optB88-vdW": 4.95, "RPBE": 4.58}, "largest_move_in_rev-vdW-DF2_in_Å": 1.75, "doubt": "Its atoms moved far, so it's no longer the ending that was cut."}, {"face": "(001), ending 2", "outer_planes_as_cut_with_their_depths_in_Å": "Ni 0.0; Si 0.6; Si 1.5; Ni 2.1", "cell_in_Å²": 17.3, "surface_energy_in_J/m²": {"rev-vdW-DF2": 2.55, "r²SCAN+rVV10": 2.84, "optB88-vdW": 2.4, "RPBE": 2.12}, "work_function_in_eV": {"rev-vdW-DF2": 4.6, "r²SCAN+rVV10": 4.44, "optB88-vdW": 4.62, "RPBE": 4.23}, "largest_move_in_rev-vdW-DF2_in_Å": 0.33}, {"face": "(011), ending 2", "outer_planes_as_cut_with_their_depths_in_Å": "Ni2 0.0; Si2 0.8; Si2 1.7; Ni2 2.5", "cell_in_Å²": 33.7, "surface_energy_in_J/m²": {"rev-vdW-DF2": 2.57, "r²SCAN+rVV10": 2.89, "optB88-vdW": 2.39, "RPBE": 2.12}, "work_function_in_eV": {"rev-vdW-DF2": 4.68, "r²SCAN+rVV10": 4.5, "optB88-vdW": 4.7, "RPBE": 4.28}, "largest_move_in_rev-vdW-DF2_in_Å": 0.26}, {"face": "(201), ending 1", "outer_planes_as_cut_with_their_depths_in_Å": "Ni 0.0; Si 0.2; Ni 0.3; Ni 1.1", "cell_in_Å²": 41.5, "surface_energy_in_J/m²": {"rev-vdW-DF2": 2.57, "r²SCAN+rVV10": 2.89, "optB88-vdW": 2.37, "RPBE": 2.11}, "rev-vdW-DF2_at_the_Si-poor_and_rich_limits": [2.51, 2.64], "work_function_in_eV": {"rev-vdW-DF2": 4.9, "r²SCAN+rVV10": 4.75, "optB88-vdW": 4.93, "RPBE": 4.52}, "largest_move_in_rev-vdW-DF2_in_Å": 0.19, "magnetic_in": ["r²SCAN+rVV10"]}, {"face": "(100), ending 3", "outer_planes_as_cut_with_their_depths_in_Å": "Ni 0.0; Ni 0.1; Si 1.0; Si 1.7", "cell_in_Å²": 18.8, "surface_energy_in_J/m²": {"rev-vdW-DF2": 2.78, "r²SCAN+rVV10": 3.11, "optB88-vdW": 2.53, "RPBE": 2.24}, "rev-vdW-DF2_at_the_Si-poor_and_rich_limits": [2.62, 2.93], "work_function_in_eV": {"rev-vdW-DF2": 4.98, "r²SCAN+rVV10": 4.83, "optB88-vdW": 5.0, "RPBE": 4.56}, "largest_move_in_rev-vdW-DF2_in_Å": 0.17}, {"face": "(011), ending 1", "outer_planes_as_cut_with_their_depths_in_Å": "Ni2 0.0; Ni2 0.4; Si2 1.1; Si2 2.1", "cell_in_Å²": 33.7, "surface_energy_in_J/m²": {"rev-vdW-DF2": 2.84, "r²SCAN+rVV10": 3.15, "optB88-vdW": 2.59, "RPBE": 2.33}, "rev-vdW-DF2_at_the_Si-poor_and_rich_limits": [2.67, 3.02], "work_function_in_eV": {"rev-vdW-DF2": 4.81, "r²SCAN+rVV10": 4.61, "optB88-vdW": 4.82, "RPBE": 4.37}, "largest_move_in_rev-vdW-DF2_in_Å": 0.26}, {"face": "(102), ending 1", "outer_planes_as_cut_with_their_depths_in_Å": "Ni 0.0; Si 0.1; Ni 0.6; Ni 1.3", "cell_in_Å²": 39.5, "surface_energy_in_J/m²": {"rev-vdW-DF2": 2.88, "r²SCAN+rVV10": 3.19, "optB88-vdW": 2.69, "RPBE": 2.39}, "rev-vdW-DF2_at_the_Si-poor_and_rich_limits": [2.81, 2.96], "work_function_in_eV": {"rev-vdW-DF2": 4.61, "r²SCAN+rVV10": 4.46, "optB88-vdW": 4.64, "RPBE": 4.26}, "largest_move_in_rev-vdW-DF2_in_Å": 0.32, "magnetic_in": ["r²SCAN+rVV10"]}, {"face": "(001), ending 1", "outer_planes_as_cut_with_their_depths_in_Å": "Ni 0.0; Ni 0.7; Si 1.3; Si 2.2", "cell_in_Å²": 17.3, "surface_energy_in_J/m²": {"rev-vdW-DF2": 2.91, "r²SCAN+rVV10": 3.22, "optB88-vdW": 2.67, "RPBE": 2.39}, "rev-vdW-DF2_at_the_Si-poor_and_rich_limits": [2.75, 3.08], "work_function_in_eV": {"rev-vdW-DF2": 4.47, "r²SCAN+rVV10": 4.25, "optB88-vdW": 4.49, "RPBE": 4.03}, "largest_move_in_rev-vdW-DF2_in_Å": 0.24}, {"face": "(101), ending 2", "outer_planes_as_cut_with_their_depths_in_Å": "Ni 0.0; Ni 0.1; Ni 1.4; Ni 1.5", "cell_in_Å²": 25.6, "surface_energy_in_J/m²": {"rev-vdW-DF2": 3.6, "r²SCAN+rVV10": 3.97, "optB88-vdW": 3.33, "RPBE": 3.03}, "rev-vdW-DF2_at_the_Si-poor_and_rich_limits": [3.38, 3.83], "work_function_in_eV": {"rev-vdW-DF2": 4.31, "r²SCAN+rVV10": 4.0, "optB88-vdW": 4.34, "RPBE": 3.86}, "largest_move_in_rev-vdW-DF2_in_Å": 0.41, "magnetic_in": ["r²SCAN+rVV10"]}], "lowest": {"rev-vdW-DF2": "(111), ending 1", "r²SCAN+rVV10": "(011), ending 4", "optB88-vdW": "(111), ending 1", "RPBE": "(111), ending 1"}, "lowest_slab_in_rev-vdW-DF2": {"cell": {"a_Å": 6.156, "b_Å": 6.533, "c_Å": 27.0, "alpha": 90.0, "beta": 90.0, "gamma": 106.338}, "fractional_positions": "Si 0.1998 0.5933 0.2253; Ni 0.0100 0.8472 0.2357; Si 0.3456 0.1131 0.2338; Si 0.6992 0.9810 0.2363; Ni 0.0198 0.2478 0.2450; Si 0.7877 0.4842 0.2480; Ni 0.4222 0.4344 0.2766; Ni 0.3832 0.8324 0.2881; Si 0.9983 0.7808 0.3167; Ni 0.7910 0.0288 0.3242; Si 0.1054 0.3143 0.3276; Si 0.4576 0.1518 0.3299; Ni 0.7725 0.4332 0.3372; Si 0.5653 0.6776 0.3429; Ni 0.1856 0.6307 0.3725; Ni 0.1451 0.0291 0.3814; Si 0.7628 0.9813 0.4087; Ni 0.5532 0.2246 0.4163; Si 0.8688 0.5095 0.4216; Si 0.2228 0.3467 0.4244; Ni 0.5371 0.6309 0.4294; Si 0.3285 0.8748 0.4373; Ni 0.9471 0.8294 0.4646; Ni 0.9063 0.2288 0.4746; Si 0.5248 0.1834 0.5019; Ni 0.3162 0.4272 0.5098; Si 0.6305 0.7114 0.5148; Si 0.9846 0.5487 0.5176; Ni 0.3001 0.8336 0.5229; Si 0.0905 0.0769 0.5305; Ni 0.7082 0.0291 0.5578; Ni 0.6677 0.4276 0.5667; Si 0.2879 0.3808 0.5962; Ni 0.0807 0.6251 0.6020; Si 0.3956 0.9066 0.6093; Si 0.7478 0.7440 0.6116; Ni 0.0622 0.0295 0.6150; Si 0.8549 0.2775 0.6225; Ni 0.4699 0.2259 0.6511; Ni 0.4310 0.6239 0.6626; Si 0.0655 0.5742 0.6911; Ni 0.8334 0.8107 0.6942; Si 0.1540 0.0775 0.7029; Si 0.5076 0.9453 0.7054; Ni 0.8432 0.2112 0.7035; Si 0.6533 0.4651 0.7139"}, "run_times": ["rev-vdW-DF2 relaxation of a slab, 39 runs (18 to 50 atoms): 21 to 144 s each on 16 vCPUs (AMD EPYC).", "rev-vdW-DF2 single point, with a search for lower electronic states, 39 runs (18 to 50 atoms): 35 to 181 s each on 16 vCPUs (AMD EPYC).", "r²SCAN+rVV10 single point, with a search for lower electronic states, 39 runs (18 to 50 atoms): 93 to 877 s each on 16 vCPUs (AMD EPYC).", "optB88-vdW single point, with a search for lower electronic states, 39 runs (18 to 50 atoms): 12 to 34 s each on 16 vCPUs (AMD EPYC).", "RPBE single point, with a search for lower electronic states, 39 runs (18 to 50 atoms): 8 to 38 s each on 16 vCPUs (AMD EPYC)."]}